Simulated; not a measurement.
{"formula": "RbInI3", "space_group": "P-1", "property": "orbital make-up of the electronic states", "method": {"name": "r²SCAN+rVV10, with Löwdin's projections of the states", "program": "our DFT code", "known_error": "In our tests on 61 crystals, our DFT code and VASP agreed within 0.05 eV on a centre and 1 point on a share nine times in ten, but another choice of orbitals often changes a share by 10 to 60% of itself, and typically moves a centre by 0.1 eV, or by 0.3 for an early metal's d and 0.7 for a metal's p."}, "notes": ["Our DFT code projects the states on free atoms' orbitals, made orthogonal by Löwdin's method, and our own script averages over energy, so counts and shares are approximate.", "A shell's centre is the mean energy of the middle 80% of its filled states, over all its element's atoms, and its marks are the means around their 10% and 90% points. Its count includes its share of the bonds, so a formally empty shell has one too.", "Energies are from the valence-band top, and states are counted down to −17 eV. A shell may have gaps between its marks, so its centre is a mean and needn't be a level. Weight in a distant band can pull a mark far out, and the centre too.", "The shares of the highest filled and the lowest empty state are means over any states that are degenerate with them. Those within 0.3 eV can differ, since a flatter band nearby can outweigh that state.", "The rest of the states lies in shells that aren't named, such as most elements' outer s, or in no orbital, as between the atoms. Most metals' empty p shells aren't projected on, so their neighbours' counts and shares take in part of that weight.", "These states are calculated without spin–orbit coupling, which would split I 5p, In 5p and Rb 4p.", "The remaining notes are on the crystal's structure and ground state.", "The gap of a halide in r²SCAN+rVV10 is typically 25 to 35% too narrow, by our tests.", "With spin–orbit coupling a gap in r²SCAN+rVV10 is usually too narrow, so it needn't be nearer the real one than the gap without."], "caution": "The crystal's structure or ground state is in some doubt; see the notes after the results.", "values": {"filled_shells": {"Rb 4p": {"electrons_per_atom": 6.0, "centre_eV": -10.23, "lower_mark_eV": -10.3, "upper_mark_eV": -10.2}, "In 5s": {"electrons_per_atom": 1.1, "centre_eV": -5.08, "lower_mark_eV": -9.6, "upper_mark_eV": -2.1}, "In 5p": {"electrons_per_atom": 1.7, "centre_eV": null, "lower_mark_eV": null, "upper_mark_eV": -0.7}, "I 5p": {"electrons_per_atom": 5.4, "centre_eV": -1.45, "lower_mark_eV": -2.9, "upper_mark_eV": -0.6}}, "shares_within_0.3_eV_of_the_valence_band_top_percent": {"I 5p": 75, "In 5p": 14, "In 5s": 8, "the rest": 3}, "shares_within_0.3_eV_of_the_conduction_band_bottom_percent": {"In 5s": 48, "I 5p": 41, "In 5p": 2, "the rest": 8}, "shares_of_the_highest_filled_state_percent": {"I 5p": 76, "In 5p": 14, "In 5s": 8, "the rest": 2}, "shares_of_the_lowest_empty_state_percent": {"In 5s": 47, "I 5p": 40, "In 5p": 3, "the rest": 10}}, "structure": {"cell": {"a": 7.399, "b": 8.289, "c": 9.186, "alpha": 104.46, "beta": 97.33, "gamma": 118.83}, "sites": [["Rb", "2i", 0.1332, 0.2751, 0.3189], ["In", "2i", 0.328, 0.4012, 0.8653], ["I", "2i", 0.0793, 0.8045, 0.1007], ["I", "2i", 0.3275, 0.6555, 0.7129], ["I", "2i", 0.3564, 0.1377, 0.6255]], "relaxed_in": "r²SCAN+rVV10", "starting_structure": "a guess, made by putting other elements into another crystal's structure, and relaxing or resizing it with learned potentials"}, "ground_state": {"method": "r²SCAN+rVV10", "program": "our DFT code", "energy_above_hull_meV_per_atom": 0, "magnetic_order": "none"}, "notes_on_the_results": {"notes": ["Part of In 5p lies far down, among the s bands, which pull its lower mark down to −11.7 eV, and can pull its centre too, which comes out at −3.74 eV, so neither is given as a value.", "The highest energy at which Rb 4p holds most of the states is −10.13 eV, and the next band begins 4.65 eV above that.", "The remaining notes are on the crystal's structure and ground state.", "Learned potentials relaxed some other structures of this formula and put them higher, and DFT didn't calculate them, so one may still be lower."]}, "run_times": {"this_property": ["Our DFT code, r²SCAN+rVV10 single point with density of states (10 atoms, 48 k-points, 504-point k-mesh for the density of states): 52 s on 16 vCPUs (AMD EPYC)."]}}